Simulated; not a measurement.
{"material": "P6₃22 Ni₃N(0001) on Pnma Sb₂Se₃(100)", "family": "metals on semiconductors and insulators", "design": {"substrate": "Sb2Se3", "film": "Ni3N", "fit": 1}, "method": "One abrupt interface between two stoichiometric slabs in vacuum, at 0 K, with the film strained to the substrate. Each crystal was relaxed beforehand in r²SCAN+rVV10 in VASP. The learned potential PET-MAD ranked its faces and endings, and with D3 chose the arrangement, and but for a ferromagnet set the film's thinning and inner displacements and each slab's far face, which DFT holds as they are. r²SCAN+rVV10 in our DFT code (PAW, 480 eV, dipole correction) relaxed up to 6 Å on each side of the interface, and the same atoms of each slab alone, for up to three pairs of endings. The values are those of the pair with the highest work of separation less what its two cuts cost in the potential. Band edges are those of the unstrained bulk crystals in HSE06, plus any spin–orbit shift from r²SCAN in VASP, lined up by the atoms' potentials in each slab's middle, and followed to the interface along any field there.", "check_against_measurements": {"summary": "The barriers were compared with published measurements on 249 pairs, whatever face was measured and with a pair's two barriers related by its measured gap, and were 0.45 eV off for electrons and 0.53 for holes (root mean square), with the largest misses on wide gaps. Their differences between two substrates under one metal beat predicting none, though for electrons only narrowly without the gaps of over 5 eV, but those between two metals on one substrate didn't: they were 0.44 eV off against 0.38, though 70% of those measured at 0.2 eV or more had the right sign. The works were compared with those of 62 pairs, mostly from liquid drops on ceramics or glass and then raised by 28% (the median by which the solid metals' calculated surface energies exceed their liquids' measured surface tensions), and were 0.76 J/m² too high on average, most of all on nitrides, SiC and diamond, and their differences were worse than predicting none (1.04 against 0.54 J/m²). The dipole is unchecked. Where two metals' barriers were calculated to differ by 0.65 eV or more, the measured difference was typically a third of that, so a ranking of metals is the calculation's, and may not hold in real contacts. The 25 electron barriers that were calculated at 0.6 eV or less, with 1.5 eV or more for holes, were 0.5 eV too low on average. About a fifth of the library was added after this comparison: most of its magnets, ordered alloys and semimetals, every crystal of over 24 atoms, and those with Pr, Nd or a noble gas. Eleven electron barriers with those metals, seven of them Cr's, were then 0.77 eV off, or 0.43 without Cr on BN, which was 2.2 eV too low. Three more were stopped unfinished.", "properties": {"electron barrier": {"bar": "missed, with an error in a change of substrate of 0.63 eV, against a bar of 0.40 and 1.31 for predicting no change", "least_change_taken_as_resolved": "0.65 eV"}, "hole barrier": {"bar": "missed, with an error in a change of substrate of 0.80 eV, against a bar of 0.40 and 1.71 for predicting no change", "least_change_taken_as_resolved": "0.8 eV"}}, "failed": {"a barrier's change between two metals on one substrate": "an error of 0.44 eV, against a bar of 0.40 and 0.38 for predicting no change", "work of separation": "an error in a change of 1.04 J/m², against a bar of 0.45 and 0.54 for predicting no change"}}, "known_limit": "Against measurements of liquid metals on crystals with a gap, this method's works of separation did worse than predicting no change. They are those of ideal, clean faces, and can be many times the measured ones, above all on diamond, SiC and nitrides.", "warnings": ["Nothing tests whether the two crystals would react, or whether this interface could be grown. Other faces, endings or oxygen contents can give very different values."], "caution": "Some of these results are doubtful; see the notes after them.", "substrate": {"formula": "Sb2Se3", "space_group": "Pnma", "lattice_lengths_A": [11.993, 3.991, 11.636], "face": "(100)", "cells_in_the_ending": 1, "outer_planes_before_relaxing": "Se, SbSe at 0.9 Å, SbSe at 2.0 Å, SbSe at 3.0 Å", "hse06_gap_eV": 1.34, "spin_orbit_coupling_included": true, "bare_ionisation_energy_eV": 5.47, "bare_electron_affinity_eV": 4.13}, "film": {"formula": "Ni3N", "space_group": "P6_322", "lattice_lengths_A": [4.57, 4.57, 4.228], "face": "(0001)", "cells_in_the_ending": 1, "outer_planes_before_relaxing": "Ni₃, N at 1.1 Å, Ni₃ at 2.1 Å", "bare_work_function_eV": 5.23}, "fit": "5 cells of Ni₃N(0001) on 2 of Sb₂Se₃(100), with [1-100] along [010], in 92.9 Å² and 200 atoms; the film is strained by +1.8% and +0.9% in the plane and −1.4% along its normal", "values": {"electron_barrier_eV": 1.0, "hole_barrier_eV": 0.34, "work_of_separation_J_per_m2": 2.1, "shortest_distance_across_A": 2.21, "interface_dipole_eV": 0.1}, "standard_errors": {}, "definitions": {"electron_barrier_eV": "The substrate's conduction edge less the Fermi level.", "hole_barrier_eV": "The Fermi level less the substrate's valence edge.", "work_of_separation_J_per_m2": "The energy to part the interface into two relaxed slabs, with the film still strained.", "shortest_distance_across_A": "The shortest distance between an atom of the substrate and one of the film.", "interface_dipole_eV": "How far joining raises the film's levels against the substrate's, from where a common vacuum level puts them."}, "search": ["the learned potential PET-MAD, with D3's dispersion, relaxed 32 placings of 2 pairs of endings, and has a work of separation of 2.22 J/m² for this one", "Sb₂Se₃ ends, before relaxing and in one cell of its face, in Se, SbSe at 0.9 Å, SbSe at 2.0 Å, SbSe at 3.0 Å", "Ni₃N ends, before relaxing and in one cell of its face, in Ni₃, N at 1.1 Å, Ni₃ at 2.1 Å"], "other_endings": [], "bonding": "shortest distance across 2.21 Å (Ni–Se, the film's atom first); contacts within 1.17 times their covalent radii and 0.7 Å of both atoms' shortest: Ni–Se 14.0 per nm² at 2.21–2.62 Å, Ni–Sb 12.9 per nm² at 2.47–2.78 Å", "structure": {"cell_A": [[-7.983, 0.0, 0.0], [-3.991, -11.636, 0.0], [0.0, 0.0, 50.4]], "symbols": "Se Sb Se Se Sb Sb Se Se Sb Se Se Sb Se Se Sb Sb Se Se Sb Se Se Sb Se Se Sb Sb Se Se Sb Se Se Sb Se Se Sb Sb Se Se Sb Se Se Sb Se Se Sb Sb Se Se Sb Se Se Sb Se Se Sb Sb Se Se Sb Se Se Sb Se Se Sb Sb Se Se Sb Se Se Sb Se Se Sb Sb Se Se Sb Se N Ni Ni Ni N Ni Ni Ni N Ni Ni Ni N Ni Ni Ni N Ni Ni Ni N Ni Ni Ni N Ni Ni Ni N Ni Ni Ni N Ni Ni Ni N Ni Ni Ni N Ni Ni Ni N Ni Ni Ni N Ni Ni Ni N Ni Ni Ni N Ni Ni Ni N Ni Ni Ni N Ni Ni Ni N Ni Ni Ni N Ni Ni Ni N Ni Ni Ni N Ni Ni Ni N Ni Ni Ni N Ni Ni Ni N Ni Ni Ni N Ni Ni Ni N Ni Ni Ni N Ni Ni Ni N Ni Ni Ni N Ni Ni Ni N Ni Ni Ni", "substrate_atoms": 80, "positions_from_the_learned_potential_A": [[-6.99, -9.42, 7.21], [-5.0, -11.11, 8.08], [-5.0, -6.36, 8.02], [-6.99, -1.55, 9.2], [-6.99, -7.59, 9.27], [-4.99, -3.76, 10.19], [-4.99, -10.14, 10.46], [-6.99, -5.22, 11.29], [-6.99, -0.42, 11.53], [-4.99, -2.25, 12.36], [-6.99, -8.07, 13.31], [-4.99, -6.26, 14.09], [-4.99, -11.0, 14.3], [-6.99, -4.33, 15.19], [-6.99, -9.64, 15.47], [-4.99, -2.0, 16.19], [-4.99, -7.3, 16.47], [-6.99, -0.63, 17.36], [-6.99, -5.38, 17.57], [-4.99, -3.57, 18.35], [-6.99, -9.39, 19.31], [-4.99, -11.2, 20.09], [-4.99, -6.45, 20.3], [-6.99, -1.49, 21.19], [-6.99, -7.81, 21.47], [-4.99, -3.82, 22.19], [-4.99, -10.15, 22.47], [-6.99, -5.18, 23.36], [-6.99, -0.44, 23.57], [-4.99, -2.25, 24.35], [-7.04, -7.88, 25.2], [-5.11, -5.94, 26.25], [-5.0, -11.12, 26.3], [-6.95, -4.56, 27.73], [-7.02, -9.57, 27.14], [-6.0, -0.57, 29.82], [-5.02, -7.58, 28.31], [-3.4, -9.16, 30.5], [-7.05, -6.21, 29.94], [-4.65, -2.93, 30.16], [-10.98, -9.42, 7.21], [-8.99, -11.11, 8.08], [-8.99, -6.36, 8.02], [-2.99, -1.55, 9.2], [-3.0, -7.59, 9.27], [-8.99, -3.76, 10.19], [-8.98, -10.14, 10.46], [-3.0, -5.22, 11.29], [-3.0, -0.42, 11.53], [-1.0, -2.25, 12.36], [-2.99, -8.07, 13.31], [-8.98, -6.26, 14.09], [-8.98, -11.0, 14.3], [-2.99, -4.33, 15.19], [-10.98, -9.64, 15.47], [-1.0, -2.0, 16.19], [-8.98, -7.3, 16.47], [-2.99, -0.63, 17.36], [-2.99, -5.38, 17.57], [-8.98, -3.57, 18.35], [-10.98, -9.39, 19.31], [-8.98, -11.2, 20.09], [-8.98, -6.45, 20.3], [-2.99, -1.49, 21.19], [-2.99, -7.81, 21.47], [-8.98, -3.82, 22.19], [-8.98, -10.15, 22.47], [-2.99, -5.18, 23.36], [-2.99, -0.44, 23.57], [-1.0, -2.25, 24.35], [-2.98, -7.87, 25.2], [-9.06, -6.08, 26.31], [-8.96, -11.17, 26.29], [-3.07, -4.44, 27.53], [-10.97, -9.6, 27.12], [-1.01, -0.75, 29.9], [-9.06, -7.55, 28.51], [-7.44, -10.55, 30.36], [-3.39, -5.83, 29.84], [-8.88, -3.66, 30.25], [-7.43, -10.82, 43.19], [-4.74, -7.7, 42.34], [-3.47, -0.71, 42.34], [-6.11, -10.06, 42.34], [-6.1, -8.48, 41.32], [-6.07, -11.59, 40.25], [-7.45, -9.24, 40.24], [-4.79, -9.28, 40.25], [-7.43, -10.82, 39.22], [-4.77, -7.69, 38.18], [-3.46, -0.74, 38.19], [-6.09, -10.04, 38.18], [-6.11, -8.48, 37.14], [-6.05, -11.58, 36.13], [-7.46, -9.25, 36.14], [-4.76, -9.28, 36.13], [-7.42, -10.84, 35.13], [-4.76, -7.65, 34.1], [-3.48, -0.74, 34.07], [-6.1, -10.04, 34.1], [-6.12, -8.44, 33.1], [-6.13, -11.56, 31.99], [-7.47, -9.08, 32.05], [-4.92, -9.34, 32.09], [-3.43, -8.5, 43.19], [-8.73, -5.37, 42.34], [-3.47, -10.02, 42.34], [-10.1, -7.74, 42.34], [-2.11, -6.16, 41.32], [-10.06, -9.26, 40.25], [-3.45, -6.91, 40.24], [-8.78, -6.95, 40.25], [-3.44, -8.49, 39.22], [-8.76, -5.36, 38.18], [-3.46, -10.05, 38.19], [-10.08, -7.71, 38.18], [-2.11, -6.15, 37.14], [-10.07, -9.24, 36.13], [-3.47, -6.9, 36.11], [-8.75, -6.94, 36.13], [-3.43, -8.47, 35.1], [-8.78, -5.35, 34.03], [-3.46, -10.04, 34.06], [-10.06, -7.69, 34.09], [-10.09, -6.19, 32.95], [-9.85, -9.21, 32.14], [-3.38, -7.17, 31.96], [-8.68, -6.91, 32.01], [-3.43, -3.84, 43.19], [-0.75, -0.72, 42.34], [-3.47, -5.37, 42.34], [-2.12, -3.08, 42.34], [-2.11, -1.5, 41.32], [-2.08, -4.61, 40.25], [-3.45, -2.26, 40.24], [-0.79, -2.3, 40.25], [-3.44, -3.83, 39.22], [-0.77, -0.71, 38.18], [-3.46, -5.39, 38.19], [-2.1, -3.06, 38.18], [-2.11, -1.5, 37.14], [-2.11, -4.6, 36.1], [-3.45, -2.3, 36.1], [-8.76, -2.3, 36.09], [-3.45, -3.85, 35.03], [-0.76, -0.69, 34.0], [-3.48, -5.38, 33.93], [-2.09, -3.09, 34.02], [-2.14, -1.49, 33.03], [-2.16, -4.69, 31.85], [-3.41, -2.23, 31.94], [-8.73, -2.2, 31.99], [-7.43, -6.17, 43.19], [-4.74, -3.04, 42.34], [-7.46, -7.7, 42.34], [-6.11, -5.41, 42.34], [-6.1, -3.83, 41.32], [-6.07, -6.94, 40.25], [-7.45, -4.59, 40.24], [-4.79, -4.63, 40.25], [-7.43, -6.16, 39.22], [-4.77, -3.04, 38.18], [-7.45, -7.72, 38.19], [-6.09, -5.39, 38.18], [-6.11, -3.83, 37.14], [-6.1, -6.9, 36.12], [-7.46, -4.57, 36.1], [-4.78, -4.63, 36.08], [-7.44, -6.12, 35.07], [-4.77, -3.08, 33.97], [-7.49, -7.71, 34.1], [-6.13, -5.35, 33.98], [-6.1, -3.83, 32.89], [-6.03, -6.91, 32.06], [-7.49, -4.57, 31.88], [-4.85, -4.7, 31.7], [-7.43, -1.52, 43.19], [-8.73, -10.02, 42.34], [-7.46, -3.04, 42.34], [-6.11, -0.75, 42.34], [-10.1, -10.81, 41.32], [-6.07, -2.28, 40.25], [-11.44, -11.57, 40.24], [-8.78, -11.61, 40.25], [-7.43, -1.51, 39.22], [-8.76, -10.02, 38.18], [-7.45, -3.07, 38.19], [-6.09, -0.73, 38.18], [-10.1, -10.81, 37.14], [-6.08, -2.27, 36.1], [-11.44, -11.59, 36.1], [-4.78, -0.01, 36.13], [-7.43, -1.5, 35.06], [-8.76, -10.05, 34.11], [-7.41, -3.04, 34.0], [-6.1, -0.75, 33.98], [-10.09, -10.8, 33.04], [-6.09, -2.22, 31.9], [-11.43, -11.4, 31.8], [-8.77, -11.59, 31.97]], "relaxed_positions_A": [[-6.99, -9.42, 7.21], [-5.0, -11.11, 8.08], [-5.0, -6.36, 8.02], [-6.99, -1.55, 9.2], [-6.99, -7.59, 9.27], [-4.99, -3.76, 10.19], [-4.99, -10.14, 10.46], [-6.99, -5.22, 11.29], [-6.99, -0.42, 11.53], [-4.99, -2.25, 12.36], [-6.99, -8.07, 13.31], [-4.99, -6.26, 14.09], [-4.99, -11.0, 14.3], [-6.99, -4.33, 15.19], [-6.99, -9.64, 15.47], [-4.99, -2.0, 16.19], [-4.99, -7.3, 16.47], [-6.99, -0.63, 17.36], [-6.99, -5.38, 17.57], [-4.99, -3.57, 18.35], [-6.99, -9.39, 19.31], [-4.99, -11.2, 20.09], [-4.99, -6.45, 20.3], [-6.99, -1.49, 21.19], [-6.99, -7.81, 21.47], [-4.99, -3.82, 22.19], [-4.99, -10.15, 22.47], [-6.99, -5.18, 23.36], [-6.99, -0.44, 23.57], [-4.99, -2.25, 24.35], [-7.05, -7.87, 25.24], [-5.12, -5.91, 26.21], [-4.99, -11.12, 26.29], [-6.95, -4.52, 27.7], [-6.99, -9.6, 27.15], [-6.06, -0.63, 29.83], [-5.01, -7.52, 28.3], [-3.42, -9.1, 30.51], [-7.02, -6.18, 29.93], [-4.65, -2.93, 30.18], [-10.98, -9.42, 7.21], [-8.99, -11.11, 8.08], [-8.99, -6.36, 8.02], [-2.99, -1.55, 9.2], [-3.0, -7.59, 9.27], [-8.99, -3.76, 10.19], [-8.98, -10.14, 10.46], [-3.0, -5.22, 11.29], [-3.0, -0.42, 11.53], [-1.0, -2.25, 12.36], [-2.99, -8.07, 13.31], [-8.98, -6.26, 14.09], [-8.98, -11.0, 14.3], [-2.99, -4.33, 15.19], [-10.98, -9.64, 15.47], [-1.0, -2.0, 16.19], [-8.98, -7.3, 16.47], [-2.99, -0.63, 17.36], [-2.99, -5.38, 17.57], [-8.98, -3.57, 18.35], [-10.98, -9.39, 19.31], [-8.98, -11.2, 20.09], [-8.98, -6.45, 20.3], [-2.99, -1.49, 21.19], [-2.99, -7.81, 21.47], [-8.98, -3.82, 22.19], [-8.98, -10.15, 22.47], [-2.99, -5.18, 23.36], [-2.99, -0.44, 23.57], [-1.0, -2.25, 24.35], [-2.96, -7.88, 25.23], [-9.06, -6.02, 26.28], [-8.94, -11.17, 26.27], [-3.07, -4.39, 27.49], [-10.94, -9.63, 27.13], [-1.05, -0.74, 29.91], [-9.1, -7.42, 28.54], [-7.53, -10.54, 30.4], [-3.33, -5.8, 29.79], [-8.88, -3.65, 30.26], [-7.43, -10.82, 43.22], [-4.74, -7.69, 42.36], [-3.48, -0.71, 42.36], [-6.11, -10.05, 42.36], [-6.11, -8.48, 41.35], [-6.07, -11.58, 40.27], [-7.45, -9.23, 40.27], [-4.79, -9.27, 40.27], [-7.43, -10.81, 39.25], [-4.77, -7.68, 38.21], [-3.46, -0.73, 38.21], [-6.09, -10.03, 38.21], [-6.11, -8.47, 37.17], [-6.06, -11.58, 36.15], [-7.46, -9.25, 36.15], [-4.77, -9.27, 36.15], [-7.42, -10.83, 35.14], [-4.76, -7.66, 34.11], [-3.48, -0.74, 34.08], [-6.11, -10.03, 34.11], [-6.13, -8.42, 33.1], [-6.15, -11.53, 32.0], [-7.47, -9.06, 32.05], [-4.92, -9.31, 32.11], [-3.44, -8.49, 43.22], [-8.73, -5.36, 42.36], [-3.48, -10.02, 42.36], [-10.1, -7.73, 42.36], [-2.12, -6.15, 41.35], [-10.07, -9.26, 40.27], [-3.46, -6.91, 40.27], [-8.78, -6.95, 40.27], [-3.44, -8.48, 39.25], [-8.76, -5.36, 38.21], [-3.46, -10.04, 38.21], [-10.08, -7.71, 38.21], [-2.12, -6.15, 37.17], [-10.07, -9.24, 36.14], [-3.46, -6.9, 36.13], [-8.76, -6.92, 36.15], [-3.43, -8.48, 35.12], [-8.79, -5.32, 34.05], [-3.45, -10.03, 34.06], [-10.07, -7.68, 34.1], [-10.09, -6.18, 32.97], [-9.86, -9.21, 32.13], [-3.37, -7.13, 31.94], [-8.66, -6.87, 32.06], [-3.44, -3.83, 43.22], [-0.75, -0.71, 42.36], [-3.48, -5.36, 42.36], [-2.12, -3.07, 42.36], [-2.12, -1.49, 41.35], [-2.08, -4.6, 40.27], [-3.46, -2.25, 40.27], [-0.8, -2.29, 40.27], [-3.44, -3.83, 39.25], [-0.78, -0.7, 38.21], [-3.46, -5.39, 38.21], [-2.1, -3.05, 38.21], [-2.12, -1.49, 37.17], [-2.11, -4.59, 36.11], [-3.45, -2.29, 36.12], [-8.77, -2.29, 36.11], [-3.45, -3.84, 35.05], [-0.76, -0.69, 34.02], [-3.48, -5.38, 33.95], [-2.09, -3.06, 34.03], [-2.13, -1.47, 33.04], [-2.16, -4.69, 31.86], [-3.37, -2.23, 31.94], [-8.73, -2.15, 31.98], [-7.43, -6.16, 43.22], [-4.74, -3.04, 42.36], [-7.47, -7.69, 42.36], [-6.11, -5.4, 42.36], [-6.11, -3.82, 41.35], [-6.07, -6.93, 40.27], [-7.45, -4.58, 40.27], [-4.79, -4.62, 40.27], [-7.43, -6.15, 39.25], [-4.77, -3.03, 38.21], [-7.46, -7.71, 38.21], [-6.09, -5.38, 38.21], [-6.11, -3.82, 37.17], [-6.09, -6.89, 36.14], [-7.47, -4.56, 36.12], [-4.78, -4.62, 36.1], [-7.44, -6.11, 35.11], [-4.77, -3.07, 33.98], [-7.48, -7.68, 34.11], [-6.12, -5.35, 34.0], [-6.11, -3.84, 32.92], [-6.02, -6.89, 32.07], [-7.47, -4.56, 31.88], [-4.84, -4.7, 31.79], [-7.43, -1.51, 43.22], [-8.73, -10.02, 42.36], [-7.47, -3.03, 42.36], [-6.11, -0.75, 42.36], [-10.1, -10.8, 41.35], [-6.07, -2.27, 40.27], [-11.44, -11.56, 40.27], [-8.78, -11.6, 40.27], [-7.43, -1.5, 39.25], [-8.76, -10.01, 38.21], [-7.46, -3.06, 38.21], [-6.09, -0.72, 38.21], [-10.1, -10.8, 37.17], [-6.08, -2.27, 36.11], [-11.44, -11.58, 36.12], [-4.78, 0.01, 36.14], [-7.43, -1.5, 35.09], [-8.75, -10.07, 34.1], [-7.42, -3.04, 34.02], [-6.12, -0.75, 34.0], [-10.09, -10.81, 33.03], [-6.13, -2.26, 31.92], [-11.45, -11.36, 31.82], [-8.81, -11.67, 31.98]], "largest_force_eV_per_A": 0.028}, "notes_on_the_results": {"warnings": ["The interface has rearranged, moving an atom of Se in Sb₂Se₃ by 3.4 Å. The work includes that, and another search could end elsewhere."]}, "run_times": ["structure search with the learned potential PET-MAD and D3 (200 atoms): 464 s on 16 vCPUs (AMD EPYC).", "r²SCAN+rVV10 potentials and edges of a bulk crystal in our DFT code (20 atoms): 27 s on 16 vCPUs (AMD EPYC).", "HSE06 band edges of a bulk crystal in our DFT code (20 atoms): 43 s on 16 vCPUs (AMD EPYC).", "r²SCAN+rVV10 relaxation of a slab in our DFT code, 3 runs (80 to 200 atoms): 85 to 801 s each on 16 vCPUs (AMD EPYC).", "r²SCAN+rVV10 single point of a slab in our DFT code (200 atoms): 842 s on 60 vCPUs (Intel Xeon).", "r²SCAN+rVV10 single point of a slab in our DFT code, 2 runs (80 to 120 atoms): 122 to 238 s each on 16 vCPUs (AMD EPYC)."]}